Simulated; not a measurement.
{"formula": "Rb2GdIrO6", "space_group": "Fm-3m", "property": "magnetic ordering temperature, exchange couplings and magnons", "method": {"name": "r²SCAN linear response, with a classical Monte Carlo", "program": "The DFT code and UppASD 6.0.2", "known_error": "Our tests had too few crystals with such spins to give its error, but a weak ferromagnet's temperature can be over ten times too high."}, "notes": ["These values belong to the calculated collinear order, which may well not be the real one, and another order would have others.", "The spins are turned slightly, with all the electrons free to relax, and the energy is mapped on E = −Σ J e·e over pairs of unit vectors, so a positive J favours parallel spins.", "The response is on a k-mesh of 392 points, with 212 empty bands and a smearing of 0.1 eV.", "The model leaves out anisotropy, which can hold a collinear order against a small gain.", "The Curie–Weiss temperature is much rougher than an ordering temperature, and can have the wrong sign where couplings compete.", "A coupling's neighbours are the number of such pairs that an atom of its first site has, on average.", "The values leave out spin–orbit coupling.", "The remaining notes are on the crystal's structure and ground state.", "Without a U, r²SCAN can turn an insulating oxide or halide with moments into a metal.", "The magnetic orders were compared without spin–orbit coupling, which is strong on Ir, and can change which is lowest.", "r²SCAN can give a metal moments that are too large, or that the real one lacks, and can choose the wrong order."], "caution": "Some of these results are doubtful; see the notes after them.", "values": {"neel_temperature_K": null, "mean_field_temperature_K": null, "curie_weiss_temperature_K": 56, "model_keeps_the_order": false, "magnon_bandwidth_meV": null, "mean_spins_with_what_they_induce_μB": {"Gd": 5.66}, "chief_couplings": [{"pair": "Gd–Gd", "distance_Å": 5.93, "neighbours": 12, "spins": "half opposed", "J_meV": 1.18}, {"pair": "Gd–Gd", "distance_Å": 8.38, "neighbours": 6, "spins": "opposed", "J_meV": 0.63}, {"pair": "Gd–Gd", "distance_Å": 10.26, "neighbours": 24, "spins": "half opposed", "J_meV": {"from": -0.27, "to": -0.16}}]}, "structure": {"cell": {"a": 8.38}, "sites": [["Rb", "8c", 0.25, 0.25, 0.25], ["Gd", "4a", 0, 0, 0], ["Ir", "4b", 0.5, 0.5, 0.5], ["O", "24e", 0.2733, 0, 0]], "relaxed_in": "r²SCAN", "starting_structure": "a guess, made by putting other elements into another crystal's structure, and relaxing or resizing it with learned potentials"}, "ground_state": {"method": "r²SCAN", "program": "dft", "energy_above_hull_meV_per_atom": 5, "magnetic_order": "antiferromagnetic", "kind_of_order_is_decided_in_this_method": false}, "notes_on_the_results": {"notes": ["With all its spins parallel, the crystal lies 30 meV per spin above this order in r²SCAN, which is far more than in the model. So its spins don't follow the model, and none of these values can be relied on.", "An oxide or a halide without a gap is often a false metal, whose couplings can be far from the real crystal's.", "In this calculation it is a metal. The moments on Ir (0.66 μB) and O (0.12 μB) count as induced, and not as spins.", "All of one atom's couplings add up to: Gd −3.18 meV. In such a sum each counts as positive where it favours this order. The model fades them out between 7 and 14 Å, and each sum is of the faded ones, though the chief couplings are given whole. Pairs that the crystal's symmetry relates have different couplings in this order, which no Heisenberg model on a rigid lattice would give. The couplings are therefore averaged, and then add up to: Gd −3.78 meV. In the model, parallel spins lie 9.2 meV per spin below this order, with the structure held.", "Cooled in UppASD, the model ends in another collinear order, 9.2 meV per spin below this order. In that state the Gd–Gd pairs at 5.93 Å that are opposed in this order have a mean cosine of +1.00, and the Gd–Gd pairs at 8.38 Å that are opposed in this order have a mean cosine of +1.00. That is for the averaged couplings. With those that were calculated, a small turn lowers this order's energy markedly, so a canted state or another order may lie lower.", "In a classical Monte Carlo (UppASD) the cooled state orders at 43 K, against 56 K in mean field. Since that state isn't the collinear order that was calculated, neither of its temperatures is given as a value. Couplings from small turns may not hold so far from the calculated order, so they suggest only that turning some spins would lower it.", "The remaining notes are on the crystal's structure and ground state.", "The magnetic order is undecided, since the lowest states are too close to rank with confidence.", "The Ir ions lie on a symmetry axis and, by a rough count from the net moment, may have their d level partly filled. Uniform strains that split it led to no clearly lower state, but no run started from a Jahn–Teller distortion that alternates from ion to ion. So r²SCAN could have missed a gap that needs such a distortion, or an order of the orbitals or charges."]}, "run_times": {"this_property": ["r²SCAN single point with exchange couplings (20 atoms, 392 k-points, spin-polarised): 24 min on 16 vCPUs (AMD EPYC).", "UppASD, classical Heisenberg Monte Carlo temperature scan with the model's ground state (2 spins and 78 couplings per cell, supercells of some thousands of spins): 51 s on 16 vCPUs (AMD EPYC).", "Together these used 6.5 vCPU-hours."]}}